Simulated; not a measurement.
{"material": "Fm-3m Mg₂Si(110) on Ia-3 Dy₂O₃(110)", "family": "junctions of semiconductors and insulators", "design": {"substrate": "Dy2O3", "film": "Mg2Si", "fit": 1}, "method": "One abrupt interface between two stoichiometric slabs in vacuum, at 0 K, with the film strained to the substrate. Indices are on the axes of each space group's standard setting. Each crystal was relaxed beforehand in r²SCAN+rVV10 in VASP. The learned potential PET-MAD ranked its faces and endings, and with D3 chose the arrangement, and but for magnetic metals and some other magnets set the film's thinning and inner displacements and each slab's far face, which DFT holds as they are. r²SCAN+rVV10 in our DFT code (PAW, 480 eV, dipole correction) relaxed up to 6 Å on each side of the interface, and the same atoms of each slab alone, for up to three pairs of endings. The values are those of the pair with the highest work of separation less the cost of its two cuts, which is the potential's less what the bare slabs gain in DFT. Band edges are those of the unstrained bulk crystals in HSE06, plus any spin–orbit shift from r²SCAN in VASP, lined up by the atoms' potentials in each slab's middle, and followed to the interface along any field there.", "check_against_measurements": {"summary": "The valence offsets were compared with published measurements on 103 pairs, whatever face was measured, and the conduction offsets on 40, many of them derived from measured gaps. They were 0.91 and 0.93 eV off (root mean square). Half of the valence offsets were within 0.38 eV, but 19 missed by over 1 eV, and the worst by 3.9 eV. Sorted afterwards, those with a face that is said to be made neutral by a partly filled plane, or with a warning of a field, did no better than predicting no change, and those with a gap of over 6 eV were about 1.2 eV off. The work and the dipole are unchecked. About a fifth of the library was added after this comparison: most of its magnets, ordered alloys and semimetals, every crystal of over 24 atoms, and those with Pr, Nd or a noble gas.", "properties": {"valence offset": {"bar": "missed, with a mean error in a change of 0.92 eV, against a bar of 0.35 and 1.76 for predicting no change", "least_change_taken_as_resolved": "0.95 eV"}, "conduction offset": {"bar": "missed, with a mean error in a change of 0.70 eV, against a bar of 0.35 and 1.42 for predicting no change", "least_change_taken_as_resolved": "0.95 eV"}}}, "known_limit": "Where our DFT code holds a lanthanide's 4f shell in the core, it uses pslibrary's PAW files with an added f projector. That projector was set by agreement with VASP, so a repeat in VASP isn't wholly independent. Our DFT code often warns that a k-mesh, which is shifted off Γ, lacks the crystal's symmetry. For 107 bulk crystals with that warning, the HSE06 gaps were within 0.1 eV of VASP's. Its effect on the slabs is untested.", "warnings": ["The 4f electrons of Dy are held in the core, as for a trivalent atom, by pslibrary's PAW files with an added f projector that was set by agreement with VASP.", "Only those faces of Dy₂O₃ that have small cells were tried, so it may have one of lower energy.", "Nothing tests how far the two crystals would react in time, or whether this interface could be grown. Other faces, endings or oxygen contents can give very different values."], "caution": "Some of these results are doubtful; see the notes after them.", "substrate": {"formula": "Dy2O3", "space_group": "Ia-3", "lattice_lengths_A": [10.57, 10.57, 10.57], "face": "(110)", "cells_in_the_ending": 1, "outer_planes_before_relaxing": "Dy₃O₃, DyO₃ at 0.4 Å, DyO₃ at 1.9 Å, Dy₃O₂ at 2.2 Å", "on_the_relaxed_bare_face": "each element's outermost atom lies at a depth of 0.0 Å for O and 0.0 Å for Dy", "hse06_gap_eV": 5.49, "r2scan_rvv10_gap_without_spin_orbit_coupling_eV": 4.43, "spin_orbit_coupling_included": true, "bare_ionisation_energy_eV": 5.86, "bare_electron_affinity_eV": 0.37}, "film": {"formula": "Mg2Si", "space_group": "Fm-3m", "lattice_lengths_A": [6.322, 6.322, 6.322], "face": "(110)", "cells_in_the_ending": 1, "outer_planes_before_relaxing": "Mg₂Si, Mg₂Si at 2.2 Å", "on_the_relaxed_bare_face": "each element's outermost atom lies at a depth of 0.0 Å for Si and 0.1 Å for Mg", "note": "The lattice lengths are the unstrained crystal's, and the bare levels the strained film's.", "hse06_gap_eV": 0.54, "r2scan_rvv10_gap_without_spin_orbit_coupling_eV": 0.4, "spin_orbit_coupling_included": false, "bare_ionisation_energy_eV": 4.05, "bare_electron_affinity_eV": 3.52}, "fit": "6 cells of Mg₂Si(110) on 2 of Dy₂O₃(110), with [1-1-1] along [001], in 158.0 Å² and 380 atoms; the film is strained by −3.5% and −3.5% in the plane and +1.7% along its normal", "values": {"valence_offset_eV": 4.09, "conduction_offset_eV": -0.86, "work_of_separation_J_per_m2": 1.24, "shortest_distance_across_A": 1.99, "interface_dipole_eV": 2.29, "alignment": "straddling (type I), with the lower conduction edge in Mg₂Si and the higher valence edge in Mg₂Si"}, "standard_errors": {}, "definitions": {"valence_offset_eV": "The film's valence edge less the substrate's.", "conduction_offset_eV": "The film's conduction edge less the substrate's.", "work_of_separation_J_per_m2": "The energy to part the interface into two relaxed slabs, with the film still strained.", "shortest_distance_across_A": "The shortest distance between an atom of the substrate and one of the film.", "interface_dipole_eV": "How far joining raises the film's levels against the substrate's, from where a common vacuum level puts them."}, "search": ["the learned potential PET-MAD, with D3's dispersion, relaxed 32 placings of 2 pairs of endings, and has a work of separation of 1.40 J/m² for this one", "Dy₂O₃ ends, before relaxing and in one cell of its face, in Dy₃O₃, DyO₃ at 0.4 Å, DyO₃ at 1.9 Å, Dy₃O₂ at 2.2 Å", "Mg₂Si ends, before relaxing and in one cell of its face, in Mg₂Si, Mg₂Si at 2.2 Å", "the potential has no spin, and was given Y in place of Dy"], "other_endings": ["in the same DFT with Dy₂O₃ ending in DyO₃, Dy₃O₂ at 0.4 Å, O at 0.6 Å, Dy₃O₃ at 2.1 Å, which ranks 0.11 J/m² behind: valence offset +4.09 eV, conduction offset −0.86 eV, dipole +2.09 eV and work of separation 1.13 J/m², with a bare ionisation energy of 6.06 eV for Dy₂O₃ and Si–O nearest across (its joined cell's furthest atom, of Mg, moved 1.71 Å; less sure, for a rearranged joined cell)"], "bonding": "shortest distance across 1.99 Å (Mg–O, the film's atom first); contacts within 1.17 times their covalent radii and 0.7 Å of both atoms' shortest: Mg–O 6.3 per nm² at 1.99–2.12 Å, Si–Dy 5.1 per nm² at 2.90–3.49 Å, Mg–Dy 1.9 per nm² at 3.21–3.43 Å", "structure": {"cell_A": [[6.102, 8.63, 0.0], [-12.205, 8.63, 0.0], [0.0, 0.0, 53.76]], "symbols": "O Dy O O Dy Dy O O Dy O Dy O O O Dy Dy O O O Dy O Dy O O Dy Dy O O Dy O Dy O O O Dy Dy O O O Dy O Dy O O Dy Dy O O Dy O Dy O O O Dy Dy O O O Dy O Dy O O Dy Dy O O Dy O Dy O O O Dy Dy O O O Dy O Dy O O Dy Dy O O Dy O Dy O O O Dy Dy O O O Dy O Dy O O Dy Dy O O Dy O Dy O O O Dy Dy O O O Dy O Dy O O Dy Dy O O Dy O Dy O O O Dy Dy O O O Dy O Dy O O Dy Dy O O Dy O Dy O O O Dy Dy O O O Dy O Dy O O Dy Dy O O Dy O Dy O O O Dy Dy O O O Dy O Dy O O Dy Dy O O Dy O Dy O O O Dy Dy O O O Dy Mg Mg Si Mg Mg Si Mg Mg Si Mg Mg Si Mg Mg Si Mg Mg Si Mg Mg Si Mg Mg Si Mg Mg Si Mg Mg Si Mg Mg Si Mg Mg Si Mg Mg Si Mg Mg Si Mg Mg Si Mg Mg Si Mg Mg Si Mg Mg Si Mg Mg Si Mg Mg Si Mg Mg Si Mg Mg Si Mg Mg Si Mg Mg Si Mg Mg Si Mg Mg Si Mg Mg Si Mg Mg Si Mg Mg Si Mg Mg Si Mg Mg Si Mg Mg Si Mg Mg Si Mg Mg Si Mg Mg Si Mg Mg Si Mg Mg Si Mg Mg Si Mg Mg Si Mg Mg Si Mg Mg Si Mg Mg Si Mg Mg Si Mg Mg Si Mg Mg Si Mg Mg Si Mg Mg Si Mg Mg Si Mg Mg Si Mg Mg Si Mg Mg Si Mg Mg Si Mg Mg Si Mg Mg Si Mg Mg Si Mg Mg Si Mg Mg Si Mg Mg Si Mg Mg Si Mg Mg Si", "substrate_atoms": 200, "positions_from_the_learned_potential_A": [[0.85, 4.25, 6.88], [-7.9, 8.84, 7.06], [-8.38, 10.96, 6.94], [-5.56, 14.55, 7.1], [1.54, 2.22, 7.24], [4.6, 6.52, 7.27], [2.44, 6.97, 7.14], [-3.71, 10.58, 7.45], [-1.24, 4.16, 7.42], [-9.94, 8.65, 7.49], [1.72, 5.34, 8.59], [5.24, 7.82, 8.83], [-6.96, 9.44, 8.89], [-8.17, 13.85, 8.87], [-7.8, 11.62, 8.98], [-1.71, 7.25, 8.9], [-5.61, 12.01, 9.12], [2.08, 3.1, 9.16], [-0.47, 5.39, 9.12], [-4.74, 9.89, 9.23], [-0.73, 8.53, 10.54], [4.37, 6.62, 10.66], [2.05, 6.43, 10.61], [-0.46, 2.31, 10.8], [-1.51, 4.32, 10.88], [-7.63, 8.63, 10.89], [-5.63, 14.96, 10.94], [-8.16, 10.84, 11.11], [-10.47, 10.65, 11.11], [-5.36, 8.7, 11.2], [-1.33, 7.41, 12.5], [-5.63, 11.86, 12.58], [-8.16, 14.2, 12.59], [-0.47, 5.25, 12.67], [1.72, 5.67, 12.74], [-4.38, 9.99, 12.74], [2.05, 3.46, 12.82], [0.85, 7.83, 12.9], [-11.35, 9.44, 12.91], [-7.82, 12.01, 12.98], [3.9, 8.62, 14.29], [-4.77, 13.08, 14.37], [-2.32, 6.71, 14.38], [-8.43, 10.47, 14.52], [4.58, 6.47, 14.61], [1.53, 2.16, 14.61], [-0.73, 2.48, 14.7], [2.32, 6.24, 14.84], [1.72, 8.49, 14.85], [-6.95, 12.95, 14.93], [-4.38, 9.57, 16.24], [2.2, 3.51, 16.32], [-0.85, 5.11, 16.33], [-11.21, 9.49, 16.4], [-1.72, 7.27, 16.48], [-7.82, 11.59, 16.48], [0.47, 7.7, 16.56], [5.11, 7.37, 16.64], [-6.58, 9.72, 16.65], [1.33, 5.53, 16.72], [-6.83, 12.86, 18.03], [1.33, 2.3, 18.11], [-4.05, 10.74, 18.12], [2.58, 6.61, 18.26], [-7.63, 8.63, 18.35], [-1.53, 4.32, 18.35], [-8.68, 10.65, 18.44], [-2.05, 6.52, 18.58], [-7.43, 14.96, 18.59], [0.73, 4.4, 18.67], [-7.46, 11.72, 19.93], [0.47, 7.52, 20.06], [-11.22, 9.91, 20.13], [-6.57, 9.57, 20.12], [-4.38, 9.96, 20.19], [1.73, 5.66, 20.17], [5.15, 7.78, 20.33], [-5.25, 12.14, 20.39], [-8.27, 13.74, 20.38], [-1.71, 7.66, 20.46], [0.83, 4.32, 21.81], [-7.8, 8.77, 21.83], [-8.53, 11.03, 21.77], [-5.22, 14.83, 22.1], [1.48, 2.17, 22.15], [-7.57, 15.09, 22.05], [2.41, 6.79, 22.08], [-3.79, 10.56, 22.35], [-1.34, 4.15, 22.54], [-10.0, 8.68, 22.48], [1.83, 5.29, 23.56], [5.25, 7.72, 23.78], [-6.66, 9.69, 23.41], [-8.13, 13.81, 23.88], [-7.81, 11.59, 23.79], [-1.7, 7.24, 23.97], [-5.66, 12.29, 24.0], [2.12, 3.14, 24.15], [-0.24, 5.52, 24.19], [-4.78, 9.97, 24.17], [-2.2, 12.88, 6.88], [1.26, 8.84, 7.06], [0.77, 10.96, 6.94], [-2.51, 5.92, 7.1], [-1.51, 10.85, 7.24], [-4.55, 6.52, 7.27], [-6.71, 6.97, 7.14], [-0.66, 1.95, 7.45], [-4.29, 12.79, 7.42], [-0.79, 8.65, 7.49], [-7.43, 5.34, 8.59], [-3.91, 7.82, 8.83], [2.19, 9.44, 8.89], [-5.12, 5.22, 8.87], [1.35, 11.62, 8.98], [-4.76, 15.88, 8.9], [-2.56, 3.38, 9.12], [-0.97, 11.73, 9.16], [-3.52, 14.02, 9.12], [-1.69, 1.25, 9.23], [-9.89, 8.53, 10.54], [-4.78, 6.62, 10.66], [-7.1, 6.43, 10.61], [-3.51, 10.94, 10.8], [-4.56, 12.95, 10.88], [1.52, 8.63, 10.89], [-2.58, 6.33, 10.94], [1.0, 10.84, 11.11], [-1.32, 10.65, 11.11], [3.79, 8.7, 11.2], [-10.48, 7.41, 12.5], [-2.58, 3.23, 12.58], [-5.11, 5.57, 12.59], [-3.53, 13.88, 12.67], [-7.43, 5.67, 12.74], [-1.33, 1.36, 12.74], [-1.0, 12.09, 12.82], [-8.3, 7.83, 12.9], [-2.2, 9.44, 12.91], [-4.77, 3.38, 12.98], [-5.25, 8.62, 14.29], [-1.72, 4.45, 14.37], [-5.38, 15.34, 14.38], [0.73, 10.47, 14.52], [-4.58, 6.47, 14.61], [-1.53, 10.79, 14.61], [-3.78, 11.11, 14.7], [-6.83, 6.24, 14.84], [-7.43, 8.49, 14.85], [-3.9, 4.32, 14.93], [-1.33, 0.94, 16.24], [-0.85, 12.14, 16.32], [-3.9, 13.74, 16.33], [-2.05, 9.49, 16.4], [-4.77, 15.9, 16.48], [1.33, 11.59, 16.48], [-8.68, 7.7, 16.56], [-4.05, 7.37, 16.64], [2.58, 9.72, 16.65], [-1.72, 14.16, 16.72], [-3.78, 4.23, 18.03], [-1.72, 10.93, 18.11], [-1.0, 2.11, 18.12], [-6.58, 6.61, 18.26], [1.53, 8.63, 18.35], [-4.58, 12.95, 18.35], [0.47, 10.65, 18.44], [-5.11, 15.15, 18.58], [-4.38, 6.33, 18.59], [-2.32, 13.03, 18.67], [-4.39, 3.13, 19.98], [-8.67, 7.54, 20.07], [-2.06, 9.86, 20.1], [2.6, 9.58, 20.1], [-1.34, 1.39, 20.25], [-7.42, 5.67, 20.22], [-4.01, 7.77, 20.33], [-2.17, 3.55, 20.49], [-5.25, 5.17, 20.37], [-10.86, 7.72, 20.42], [-2.22, 13.0, 21.99], [1.37, 8.76, 21.81], [0.65, 10.96, 21.76], [-2.33, 6.17, 22.17], [-1.51, 10.74, 22.14], [-4.6, 6.53, 22.12], [-6.83, 6.81, 22.21], [-0.75, 1.94, 22.47], [-4.42, 12.77, 22.25], [-0.86, 8.59, 22.51], [-7.22, 5.24, 23.74], [-3.93, 7.86, 24.2], [2.43, 9.59, 23.47], [-5.14, 4.87, 23.3], [1.36, 11.49, 23.86], [-4.73, 16.03, 23.93], [-2.52, 3.33, 24.4], [-0.88, 11.4, 24.16], [-8.9, 6.63, 24.97], [4.36, 9.76, 24.26], [-7.21, 9.01, 46.76], [-6.24, 6.28, 46.76], [-4.69, 8.36, 46.88], [-4.2, 6.97, 44.59], [-5.19, 9.77, 44.59], [-5.71, 4.78, 44.59], [-7.24, 9.11, 42.3], [-6.21, 6.2, 42.3], [-4.69, 8.37, 42.3], [-4.19, 6.95, 40.03], [-5.19, 9.79, 40.03], [-5.71, 4.78, 40.03], [-7.24, 9.11, 37.76], [-6.21, 6.2, 37.76], [-4.69, 8.37, 37.76], [-4.19, 6.95, 35.49], [-5.19, 9.79, 35.49], [-5.71, 4.78, 35.49], [-7.24, 9.11, 33.21], [-6.21, 6.2, 33.21], [-4.69, 8.37, 33.21], [-4.21, 6.92, 31.02], [-5.23, 9.82, 30.97], [-5.68, 4.76, 30.98], [-7.37, 9.06, 28.81], [-6.16, 6.16, 28.67], [-4.72, 8.36, 28.82], [-4.34, 7.09, 26.06], [-5.35, 10.27, 27.37], [-5.66, 4.83, 26.45], [-1.1, 4.7, 46.76], [-0.14, 1.97, 46.76], [1.41, 4.05, 46.88], [-10.3, 11.29, 44.59], [0.92, 5.45, 44.59], [-11.81, 9.09, 44.59], [-1.14, 4.79, 42.3], [-0.11, 1.88, 42.3], [1.41, 4.06, 42.3], [-10.29, 11.26, 40.03], [0.91, 5.48, 40.03], [-11.81, 9.09, 40.03], [-1.14, 4.79, 37.76], [-0.11, 1.88, 37.76], [1.41, 4.06, 37.76], [-10.29, 11.26, 35.49], [0.91, 5.48, 35.49], [-11.81, 9.09, 35.49], [-1.14, 4.79, 33.21], [-0.11, 1.88, 33.21], [1.41, 4.06, 33.21], [-10.32, 11.28, 30.88], [0.93, 5.48, 30.89], [-11.81, 9.08, 30.93], [-1.18, 4.82, 28.74], [0.05, 1.92, 28.53], [1.37, 4.09, 28.5], [-10.21, 11.22, 26.05], [0.32, 5.53, 26.19], [-11.64, 9.05, 26.32], [-3.14, 10.45, 46.76], [-2.17, 7.72, 46.76], [-0.63, 9.8, 46.88], [-0.13, 8.41, 44.59], [-1.12, 11.21, 44.59], [-1.64, 6.21, 44.59], [-3.17, 10.54, 42.3], [-2.14, 7.64, 42.3], [-0.62, 9.81, 42.3], [-0.12, 8.39, 40.03], [-1.13, 11.23, 40.03], [-1.64, 6.21, 40.03], [-3.17, 10.54, 37.76], [-2.14, 7.64, 37.76], [-0.62, 9.81, 37.76], [-0.12, 8.39, 35.49], [-1.13, 11.23, 35.49], [-1.64, 6.21, 35.49], [-3.17, 10.54, 33.21], [-2.14, 7.64, 33.21], [-0.62, 9.81, 33.21], [-0.07, 8.37, 30.99], [-1.09, 11.26, 31.0], [-1.63, 6.19, 31.03], [-3.02, 10.59, 28.82], [-2.22, 7.74, 28.95], [-0.57, 9.89, 28.77], [-0.15, 8.3, 26.83], [-1.09, 11.32, 26.1], [-1.93, 6.47, 26.8], [2.96, 6.13, 46.76], [-8.28, 12.03, 46.76], [-6.73, 14.12, 46.88], [-6.23, 12.72, 44.59], [-7.22, 15.52, 44.59], [-7.74, 10.53, 44.59], [2.93, 6.23, 42.3], [-8.24, 11.95, 42.3], [-6.73, 14.12, 42.3], [-6.22, 12.7, 40.03], [-7.23, 15.55, 40.03], [-7.74, 10.53, 40.03], [2.93, 6.23, 37.76], [-8.24, 11.95, 37.76], [-6.73, 14.12, 37.76], [-6.22, 12.7, 35.49], [-7.23, 15.55, 35.49], [-7.74, 10.53, 35.49], [2.93, 6.23, 33.21], [-8.24, 11.95, 33.21], [-6.73, 14.12, 33.21], [-6.26, 12.72, 30.89], [-7.21, 15.54, 30.81], [-7.79, 10.57, 30.98], [2.79, 6.22, 28.46], [-8.25, 12.01, 28.58], [-6.78, 14.24, 28.35], [-5.88, 12.71, 25.96], [4.41, 6.59, 25.22], [-7.66, 10.51, 26.51], [0.93, 11.89, 46.76], [1.89, 9.16, 46.76], [-2.66, 2.61, 46.88], [3.94, 9.85, 44.59], [-3.15, 4.02, 44.59], [2.43, 7.65, 44.59], [0.9, 11.98, 42.3], [1.93, 9.07, 42.3], [-2.66, 2.62, 42.3], [3.95, 9.82, 40.03], [-3.16, 4.04, 40.03], [2.43, 7.65, 40.03], [0.9, 11.98, 37.76], [1.93, 9.07, 37.76], [-2.66, 2.62, 37.76], [3.95, 9.82, 35.49], [-3.16, 4.04, 35.49], [2.43, 7.65, 35.49], [0.9, 11.98, 33.21], [1.93, 9.07, 33.21], [-2.66, 2.62, 33.21], [3.99, 9.83, 30.9], [-3.14, 3.98, 30.92], [2.46, 7.63, 30.94], [0.98, 12.03, 28.59], [1.9, 9.11, 28.73], [-2.57, 2.53, 28.57], [4.41, 8.52, 27.49], [-2.89, 4.09, 26.2], [2.26, 7.64, 26.23], [-5.17, 16.2, 46.76], [-4.21, 13.47, 46.76], [-8.76, 6.93, 46.88], [-2.16, 14.16, 44.59], [-9.25, 8.33, 44.59], [-3.67, 11.97, 44.59], [-5.2, 16.3, 42.3], [-4.18, 13.39, 42.3], [-8.76, 6.93, 42.3], [-2.15, 14.14, 40.03], [-9.26, 8.35, 40.03], [-3.67, 11.97, 40.03], [-5.2, 16.3, 37.76], [-4.18, 13.39, 37.76], [-8.76, 6.93, 37.76], [-2.15, 14.14, 35.49], [-9.26, 8.35, 35.49], [-3.67, 11.97, 35.49], [-5.2, 16.3, 33.21], [-4.18, 13.39, 33.21], [-8.76, 6.93, 33.21], [-2.13, 14.12, 30.96], [-9.3, 8.34, 30.98], [-3.69, 11.99, 31.0], [-5.1, 16.31, 28.55], [-4.27, 13.34, 28.68], [-8.75, 6.87, 28.75], [-2.29, 14.1, 26.56], [-8.97, 8.24, 26.3], [-3.55, 11.81, 26.55]], "relaxed_positions_A": [[0.85, 4.25, 6.88], [-7.9, 8.84, 7.06], [-8.38, 10.96, 6.94], [-5.56, 14.55, 7.1], [1.54, 2.22, 7.24], [4.6, 6.52, 7.27], [2.44, 6.97, 7.14], [-3.71, 10.58, 7.45], [-1.24, 4.16, 7.42], [-9.94, 8.65, 7.49], [1.72, 5.34, 8.59], [5.24, 7.82, 8.83], [-6.96, 9.44, 8.89], [-8.17, 13.85, 8.87], [-7.8, 11.62, 8.98], [-1.71, 7.25, 8.9], [-5.61, 12.01, 9.12], [2.08, 3.1, 9.16], [-0.47, 5.39, 9.12], [-4.74, 9.89, 9.23], [-0.73, 8.53, 10.54], [4.37, 6.62, 10.66], [2.05, 6.43, 10.61], [-0.46, 2.31, 10.8], [-1.51, 4.32, 10.88], [-7.63, 8.63, 10.89], [-5.63, 14.96, 10.94], [-8.16, 10.84, 11.11], [-10.47, 10.65, 11.11], [-5.36, 8.7, 11.2], [-1.33, 7.41, 12.5], [-5.63, 11.86, 12.58], [-8.16, 14.2, 12.59], [-0.47, 5.25, 12.67], [1.72, 5.67, 12.74], [-4.38, 9.99, 12.74], [2.05, 3.46, 12.82], [0.85, 7.83, 12.9], [-11.35, 9.44, 12.91], [-7.82, 12.01, 12.98], [3.9, 8.62, 14.29], [-4.77, 13.08, 14.37], [-2.32, 6.71, 14.38], [-8.43, 10.47, 14.52], [4.58, 6.47, 14.61], [1.53, 2.16, 14.61], [-0.73, 2.48, 14.7], [2.32, 6.24, 14.84], [1.72, 8.49, 14.85], [-6.95, 12.95, 14.93], [-4.38, 9.57, 16.24], [2.2, 3.51, 16.32], [-0.85, 5.11, 16.33], [-11.21, 9.49, 16.4], [-1.72, 7.27, 16.48], [-7.82, 11.59, 16.48], [0.47, 7.7, 16.56], [5.11, 7.37, 16.64], [-6.58, 9.72, 16.65], [1.33, 5.53, 16.72], [-6.83, 12.86, 18.03], [1.33, 2.3, 18.11], [-4.05, 10.74, 18.12], [2.58, 6.61, 18.26], [-7.63, 8.63, 18.35], [-1.53, 4.32, 18.35], [-8.68, 10.65, 18.44], [-2.05, 6.52, 18.58], [-7.43, 14.96, 18.59], [0.73, 4.4, 18.67], [-7.45, 11.71, 19.94], [0.46, 7.51, 20.03], [-11.22, 9.92, 20.1], [-6.57, 9.56, 20.09], [-4.38, 9.96, 20.21], [1.73, 5.66, 20.18], [5.15, 7.78, 20.29], [-5.25, 12.15, 20.38], [-8.27, 13.74, 20.36], [-1.71, 7.67, 20.47], [0.85, 4.33, 21.8], [-7.81, 8.77, 21.81], [-8.53, 11.03, 21.74], [-5.22, 14.83, 22.06], [1.49, 2.18, 22.15], [-7.56, 15.09, 22.05], [2.42, 6.8, 22.05], [-3.78, 10.56, 22.32], [-1.33, 4.17, 22.55], [-10.01, 8.68, 22.45], [1.85, 5.31, 23.57], [5.26, 7.73, 23.74], [-6.65, 9.69, 23.34], [-8.1, 13.83, 23.85], [-7.8, 11.59, 23.76], [-1.7, 7.25, 23.94], [-5.66, 12.27, 23.95], [2.13, 3.16, 24.11], [-0.25, 5.53, 24.14], [-4.77, 9.97, 24.16], [-2.2, 12.88, 6.88], [1.26, 8.84, 7.06], [0.77, 10.96, 6.94], [-2.51, 5.92, 7.1], [-1.51, 10.85, 7.24], [-4.55, 6.52, 7.27], [-6.71, 6.97, 7.14], [-0.66, 1.95, 7.45], [-4.29, 12.79, 7.42], [-0.79, 8.65, 7.49], [-7.43, 5.34, 8.59], [-3.91, 7.82, 8.83], [2.19, 9.44, 8.89], [-5.12, 5.22, 8.87], [1.35, 11.62, 8.98], [-4.76, 15.88, 8.9], [-2.56, 3.38, 9.12], [-0.97, 11.73, 9.16], [-3.52, 14.02, 9.12], [-1.69, 1.25, 9.23], [-9.89, 8.53, 10.54], [-4.78, 6.62, 10.66], [-7.1, 6.43, 10.61], [-3.51, 10.94, 10.8], [-4.56, 12.95, 10.88], [1.52, 8.63, 10.89], [-2.58, 6.33, 10.94], [1.0, 10.84, 11.11], [-1.32, 10.65, 11.11], [3.79, 8.7, 11.2], [-10.48, 7.41, 12.5], [-2.58, 3.23, 12.58], [-5.11, 5.57, 12.59], [-3.53, 13.88, 12.67], [-7.43, 5.67, 12.74], [-1.33, 1.36, 12.74], [-1.0, 12.09, 12.82], [-8.3, 7.83, 12.9], [-2.2, 9.44, 12.91], [-4.77, 3.38, 12.98], [-5.25, 8.62, 14.29], [-1.72, 4.45, 14.37], [-5.38, 15.34, 14.38], [0.73, 10.47, 14.52], [-4.58, 6.47, 14.61], [-1.53, 10.79, 14.61], [-3.78, 11.11, 14.7], [-6.83, 6.24, 14.84], [-7.43, 8.49, 14.85], [-3.9, 4.32, 14.93], [-1.33, 0.94, 16.24], [-0.85, 12.14, 16.32], [-3.9, 13.74, 16.33], [-2.05, 9.49, 16.4], [-4.77, 15.9, 16.48], [1.33, 11.59, 16.48], [-8.68, 7.7, 16.56], [-4.05, 7.37, 16.64], [2.58, 9.72, 16.65], [-1.72, 14.16, 16.72], [-3.78, 4.23, 18.03], [-1.72, 10.93, 18.11], [-1.0, 2.11, 18.12], [-6.58, 6.61, 18.26], [1.53, 8.63, 18.35], [-4.58, 12.95, 18.35], [0.47, 10.65, 18.44], [-5.11, 15.15, 18.58], [-4.38, 6.33, 18.59], [-2.32, 13.03, 18.67], [-4.37, 3.13, 19.99], [-8.68, 7.53, 20.04], [-2.06, 9.86, 20.07], [2.6, 9.58, 20.08], [-1.34, 1.4, 20.27], [-7.41, 5.67, 20.24], [-4.01, 7.78, 20.29], [-2.17, 3.56, 20.46], [-5.25, 5.18, 20.34], [-10.86, 7.73, 20.43], [-2.2, 12.99, 21.96], [1.36, 8.76, 21.79], [0.66, 10.96, 21.74], [-2.32, 6.18, 22.13], [-1.5, 10.76, 22.13], [-4.59, 6.57, 22.14], [-6.83, 6.82, 22.18], [-0.74, 1.95, 22.42], [-4.41, 12.77, 22.25], [-0.85, 8.61, 22.47], [-7.21, 5.23, 23.72], [-3.94, 7.85, 24.11], [2.48, 9.61, 23.38], [-5.14, 4.86, 23.23], [1.37, 11.49, 23.84], [-4.71, 16.02, 23.92], [-2.5, 3.34, 24.36], [-0.87, 11.42, 24.13], [-8.89, 6.63, 24.9], [4.39, 9.77, 24.22], [-7.21, 9.03, 46.74], [-6.24, 6.3, 46.75], [-4.69, 8.38, 46.87], [-4.2, 6.99, 44.58], [-5.19, 9.78, 44.58], [-5.71, 4.79, 44.58], [-7.24, 9.12, 42.29], [-6.21, 6.21, 42.29], [-4.69, 8.39, 42.29], [-4.19, 6.96, 40.02], [-5.19, 9.81, 40.02], [-5.71, 4.79, 40.02], [-7.24, 9.12, 37.75], [-6.21, 6.21, 37.75], [-4.69, 8.39, 37.75], [-4.19, 6.96, 35.47], [-5.19, 9.81, 35.47], [-5.71, 4.79, 35.47], [-7.24, 9.12, 33.2], [-6.21, 6.21, 33.2], [-4.69, 8.39, 33.2], [-4.21, 6.93, 31.0], [-5.23, 9.83, 30.95], [-5.68, 4.77, 30.95], [-7.36, 9.07, 28.79], [-6.17, 6.18, 28.65], [-4.73, 8.37, 28.78], [-4.34, 7.09, 26.03], [-5.34, 10.26, 27.31], [-5.67, 4.85, 26.4], [-1.1, 4.71, 46.74], [-0.14, 1.98, 46.75], [1.41, 4.06, 46.87], [-10.3, 11.3, 44.58], [0.92, 5.47, 44.58], [-11.81, 9.11, 44.58], [-1.14, 4.81, 42.29], [-0.11, 1.9, 42.29], [1.41, 4.07, 42.29], [-10.29, 11.28, 40.02], [0.91, 5.49, 40.02], [-11.81, 9.11, 40.02], [-1.14, 4.81, 37.75], [-0.11, 1.9, 37.75], [1.41, 4.07, 37.75], [-10.29, 11.28, 35.47], [0.91, 5.49, 35.47], [-11.81, 9.11, 35.47], [-1.14, 4.81, 33.2], [-0.11, 1.9, 33.2], [1.41, 4.07, 33.2], [-10.32, 11.29, 30.87], [0.93, 5.49, 30.87], [-11.8, 9.09, 30.89], [-1.19, 4.82, 28.72], [0.05, 1.94, 28.51], [1.38, 4.11, 28.43], [-10.22, 11.21, 26.02], [0.32, 5.53, 26.18], [-11.65, 9.05, 26.28], [-3.14, 10.46, 46.74], [-2.17, 7.74, 46.75], [-0.63, 9.82, 46.87], [-0.13, 8.42, 44.58], [-1.12, 11.22, 44.58], [-1.64, 6.23, 44.58], [-3.17, 10.56, 42.29], [-2.14, 7.65, 42.29], [-0.62, 9.83, 42.29], [-0.12, 8.4, 40.02], [-1.13, 11.25, 40.02], [-1.64, 6.23, 40.02], [-3.17, 10.56, 37.75], [-2.14, 7.65, 37.75], [-0.62, 9.83, 37.75], [-0.12, 8.4, 35.47], [-1.13, 11.25, 35.47], [-1.64, 6.23, 35.47], [-3.17, 10.56, 33.2], [-2.14, 7.65, 33.2], [-0.62, 9.83, 33.2], [-0.08, 8.38, 30.98], [-1.08, 11.28, 30.97], [-1.63, 6.2, 31.01], [-3.03, 10.6, 28.78], [-2.22, 7.74, 28.92], [-0.58, 9.91, 28.74], [-0.16, 8.33, 26.79], [-1.08, 11.34, 26.11], [-1.94, 6.46, 26.76], [2.96, 6.15, 46.74], [-8.28, 12.05, 46.75], [-6.73, 14.13, 46.87], [-6.23, 12.74, 44.58], [-7.22, 15.54, 44.58], [-7.74, 10.54, 44.58], [2.93, 6.24, 42.29], [-8.24, 11.97, 42.29], [-6.73, 14.14, 42.29], [-6.22, 12.72, 40.02], [-7.23, 15.56, 40.02], [-7.74, 10.54, 40.02], [2.93, 6.24, 37.75], [-8.24, 11.97, 37.75], [-6.73, 14.14, 37.75], [-6.22, 12.72, 35.47], [-7.23, 15.56, 35.47], [-7.74, 10.54, 35.47], [2.93, 6.24, 33.2], [-8.24, 11.97, 33.2], [-6.73, 14.14, 33.2], [-6.26, 12.72, 30.92], [-7.22, 15.56, 30.79], [-7.79, 10.59, 30.94], [2.78, 6.25, 28.42], [-8.24, 12.04, 28.54], [-6.8, 14.32, 28.18], [-5.9, 12.72, 25.93], [4.47, 6.6, 25.23], [-7.66, 10.51, 26.45], [0.93, 11.9, 46.74], [1.89, 9.17, 46.75], [-2.66, 2.63, 46.87], [3.94, 9.86, 44.58], [-3.15, 4.03, 44.58], [2.43, 7.67, 44.58], [0.9, 12.0, 42.29], [1.93, 9.09, 42.29], [-2.66, 2.63, 42.29], [3.95, 9.84, 40.02], [-3.16, 4.05, 40.02], [2.43, 7.67, 40.02], [0.9, 12.0, 37.75], [1.93, 9.09, 37.75], [-2.66, 2.63, 37.75], [3.95, 9.84, 35.47], [-3.16, 4.05, 35.47], [2.43, 7.67, 35.47], [0.9, 12.0, 33.2], [1.93, 9.09, 33.2], [-2.66, 2.63, 33.2], [3.99, 9.84, 30.89], [-3.15, 3.99, 30.91], [2.46, 7.64, 30.9], [0.98, 12.05, 28.56], [1.87, 9.14, 28.73], [-2.57, 2.52, 28.51], [4.38, 8.58, 27.45], [-2.91, 4.11, 26.16], [2.22, 7.67, 26.11], [-5.17, 16.22, 46.74], [-4.21, 13.49, 46.75], [-8.76, 6.94, 46.87], [-2.16, 14.18, 44.58], [-9.25, 8.35, 44.58], [-3.67, 11.98, 44.58], [-5.2, 16.31, 42.29], [-4.18, 13.4, 42.29], [-8.76, 6.95, 42.29], [-2.15, 14.16, 40.02], [-9.26, 8.37, 40.02], [-3.67, 11.98, 40.02], [-5.2, 16.31, 37.75], [-4.18, 13.4, 37.75], [-8.76, 6.95, 37.75], [-2.15, 14.16, 35.47], [-9.26, 8.37, 35.47], [-3.67, 11.98, 35.47], [-5.2, 16.31, 33.2], [-4.18, 13.4, 33.2], [-8.76, 6.95, 33.2], [-2.13, 14.14, 30.94], [-9.3, 8.35, 30.96], [-3.7, 12.01, 30.96], [-5.09, 16.33, 28.53], [-4.29, 13.36, 28.64], [-8.75, 6.87, 28.71], [-2.29, 14.09, 26.52], [-8.97, 8.22, 26.29], [-3.56, 11.82, 26.47]], "largest_force_eV_per_A": 0.075}, "notes_on_the_results": {"warnings": ["The joined cell has rearranged, moving an atom of O in Dy₂O₃ by 1.6 Å and an atom of Mg in Mg₂Si by 1.7 Å, and another search could end elsewhere."]}, "run_times": ["structure search with the learned potential PET-MAD and D3 (380 atoms): 1,447 s on 16 vCPUs (AMD EPYC).", "r²SCAN+rVV10 potentials and edges of a bulk crystal in our DFT code, 2 runs (3 to 40 atoms): 5 to 9 s each on 16 vCPUs (AMD EPYC).", "HSE06 band edges of a bulk crystal in our DFT code (40 atoms): 116 s on 60 vCPUs (AMD EPYC).", "HSE06 band edges of a bulk crystal in our DFT code (3 atoms): 7 s on 16 vCPUs (AMD EPYC).", "r²SCAN+rVV10 relaxation of a slab in our DFT code, 7 runs (180 to 380 atoms): 125 to 3,785 s each on 16 vCPUs (AMD EPYC, Intel Xeon).", "r²SCAN+rVV10 single point of a slab in our DFT code, 5 runs (180 to 380 atoms): 120 to 1,010 s each on 16 vCPUs (AMD EPYC, Intel Xeon)."]}